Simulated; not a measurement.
{"formula": "MnFeN2", "space_group": "R3m", "property": "Bader charges", "method": {"name": "r²SCAN, with Bader's analysis of the density", "program": "our DFT code", "known_error": "In our tests on over 100 crystals, our DFT code's and VASP's mean charges of an element differed by 0.01 e in the median, and by about 0.3 e at most, in perchlorates, where our DFT code's match a calculation with all the electrons."}, "notes": ["A Bader charge is not an oxidation state: in a salt it's usually smaller, and in an alloy it also counts how the atoms share the space.", "Our own script averages the atoms' charges, and gives any maximum of the density on a bond between two like atoms of a non-metal or metalloid to those atoms.", "Electrons between the atoms, as in an electride, count as an atom's unless the density has a maximum there.", "The remaining notes are on the crystal's structure and ground state.", "r²SCAN can give a metal moments that are too large, or that the real one lacks, and can choose the wrong order."], "caution": "The crystal's structure or ground state is in some doubt; see the notes after the results.", "values": {"mean_charges_e": {"Mn": 1.44, "Fe": 1.39, "N": -1.41}, "mean_basin_volumes_Å3": {"Mn": 9.3, "Fe": 9.4, "N": 12.2}}, "structure": {"cell": {"a": 3.126, "c": 15.316}, "sites": [["Mn", "3a", 0, 0, 0], ["Fe", "3a", 0, 0, 0.4985], ["N", "3a", 0, 0, 0.1238], ["N", "3a", 0, 0, 0.6243]], "relaxed_in": "r²SCAN", "starting_structure": "a guess, made by putting other elements into another crystal's structure, and relaxing or resizing it with learned potentials"}, "ground_state": {"method": "r²SCAN", "program": "our DFT code", "energy_above_hull_meV_per_atom": 73, "magnetic_order": "antiferromagnetic"}, "notes_on_the_results": {"notes": ["The remaining notes are on the crystal's structure and ground state.", "In its magnetic order, a distortion strains the crystal by up to 1.9% and shifts atoms by up to 0.03 Å, which is averaged out in the structure that is given."]}, "run_times": {"this_property": ["Our DFT code, r²SCAN single point with Bader charges (8 atoms, 1,008 k-points, spin-polarised): 27 s on 16 vCPUs (AMD EPYC)."]}}